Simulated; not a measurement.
{"series": "Single impacts of an atom at 25 eV on bare Si(100), with buckled dimers (p(2×2)), after adding 13.5 F per nm², along the normal, aimed at a point 0.1 Å from the highest Si atom", "what_changes": "the projectile", "about": "These values are gathered from the members' own records, and the series may have further members that aren't given here. A pair of members is compared in the methods that have both. The methods disagree on it if two put it in opposite orders, each by more than any stated margin, and it's otherwise too close to tell if one is within that margin. Signs are counted likewise. A percentage is null where the mean size is within the margin. Agreement between methods doesn't show that they're right.", "quantities": [{"quantity": "the share of its energy that the projectile takes away, in %", "methods_and_checks": ["Each value is from one trajectory of a neutral atom into a slab at rest, by Born–Oppenheimer dynamics in VASP in the functional that is named. It hasn't been checked against measurements. The periodic cells are small, which can change what leaves and the damage. Such cells were tested against much larger ones with Ar, on a learned potential. Where either cell lost an atom off its top, both lost as many in about 70%. The counts of broken bonds differed by 28% of their mean. Bonds are judged by distance."], "members": [{"member": "H", "note": "In r²SCAN: The H is reflected, and keeps 21.88 eV (87.5% of its energy). Nothing else leaves within 75 fs. No bond is left broken or new. Its own record lists a doubt.", "r²SCAN": 87.5}, {"member": "He", "note": "In r²SCAN: The He is reflected, and keeps 16.40 eV (65.6% of its energy). Nothing else leaves within 202 fs. No bond is left broken or new. Its own record lists a doubt.", "r²SCAN": 65.6, "PBEsol": 65.4, "RPBE": 65.6}, {"member": "F", "note": "In r²SCAN: The F is reflected as SiF₂, with 1 Si and 1 F from the slab. Knocked off the top: SiF. Once relaxed, atoms of the slab that have moved by over 1 Å: 2 F (the deepest began 1.0 Å beneath the host's top). The furthest move is 1.91 Å. Bonds between its remaining atoms that are broken: 1 Si–F. New ones: 2 Si–F (1.59 to 1.77 Å)."}, {"member": "Ne", "note": "In r²SCAN: The Ne is reflected, and keeps 5.60 eV (22.4% of its energy). Nothing else leaves within 275 fs. Once relaxed, atoms of the slab that have moved by over 1 Å: 2 Si and 4 F (the deepest began 3.5 Å beneath the host's top), of which 1 took a like atom's place (1 with no change of bonds, as when a group turns). The furthest move is 2.97 Å. Bonds between its remaining atoms that are broken: 2 Si–Si and 1 Si–F. New ones: 1 Si–Si and 1 Si–F (1.63 to 2.44 Å).", "r²SCAN": 22.4, "PBEsol": 22.0, "RPBE": 22.8}, {"member": "Cl", "note": "In r²SCAN: The Cl stays, and once relaxed lies 1.4 Å above the host's top, bonded to 1 Si (2.04 Å). Nothing leaves within 334 fs. Once relaxed, atoms of the slab that have moved by over 1 Å: 2 Si and 5 F (the deepest began 2.4 Å beneath the host's top), of which 3 took a like atom's place. The furthest move is 3.14 Å. Bonds between its remaining atoms that are broken: 3 Si–Si and 2 Si–F. New ones: 3 Si–Si and 2 Si–F (1.60 to 2.49 Å).", "r²SCAN": 0.0}, {"member": "Ar", "note": "In r²SCAN: The Ar is reflected, and keeps 2.20 eV (8.8% of its energy). Knocked off the top: SiF₂. Once relaxed, atoms of the slab that have moved by over 1 Å: 3 F (the deepest began 0.5 Å beneath the host's top). The furthest move is 1.97 Å. Bonds between its remaining atoms that are broken: none. New ones: 1 Si–Si (2.30 Å).", "r²SCAN": 8.8}, {"member": "Kr", "note": "In r²SCAN: The Kr is reflected, and keeps 0.60 eV (2.4% of its energy). Nothing else leaves within 554 fs. Once relaxed, atoms of the slab that have moved by over 1 Å: 3 Si and 2 F (the deepest began 6.3 Å beneath the host's top), of which 1 took a like atom's place. The furthest move is 4.79 Å. Bonds between its remaining atoms that are broken: 6 Si–Si and 1 Si–F. New ones: 8 Si–Si and 1 Si–F (1.59 to 2.75 Å). Its own record lists a doubt.", "r²SCAN": 2.4}, {"member": "Xe", "note": "In r²SCAN: The Xe is reflected, and keeps 1.31 eV (5.2% of its energy). Nothing else leaves within 623 fs. Once relaxed, atoms of the slab that have moved by over 1 Å: 4 Si and 6 F (the deepest began 3.5 Å beneath the host's top), of which 1 took a like atom's place. The furthest move is 2.90 Å. Bonds between its remaining atoms that are broken: 3 Si–Si. New ones: 8 Si–Si (2.37 to 2.73 Å). Its own record lists a doubt.", "r²SCAN": 5.2}], "agreement": {"margin": 1.0, "all methods": {"on_each_member's_sign": {"agree": 2, "disagree": 0}, "on_each_pair's_order": {"agree": 1, "disagree": 0}}, "PBEsol against r²SCAN": {"on_each_member's_sign": {"agree": 2, "disagree": 0}, "on_each_pair's_order": {"agree": 1, "disagree": 0}, "mean_difference": -0.3, "mean_absolute_difference_as_percent_of_the_mean_size": 0.7, "mean_absolute_difference_in_changes_between_members_as_percent_of_their_mean_size": 0.5}, "RPBE against r²SCAN": {"on_each_member's_sign": {"agree": 2, "disagree": 0}, "on_each_pair's_order": {"agree": 1, "disagree": 0}, "mean_difference": 0.2, "mean_absolute_difference_as_percent_of_the_mean_size": 0.5, "mean_absolute_difference_in_changes_between_members_as_percent_of_their_mean_size": 0.9}}}, {"quantity": "the projectile's greatest depth beneath the host's highest atom, in Å", "methods_and_checks": ["Each value is from one trajectory of a neutral atom into a slab at rest, by Born–Oppenheimer dynamics in VASP in the functional that is named. It hasn't been checked against measurements."], "members": [{"member": "H", "note": "Its own record lists a doubt.", "r²SCAN": -0.69}, {"member": "He", "note": "Its own record lists a doubt.", "r²SCAN": -0.76, "PBEsol": -0.77, "RPBE": -0.77}, {"member": "F", "r²SCAN": -1.06}, {"member": "Ne", "r²SCAN": -1.06, "PBEsol": -1.07, "RPBE": -1.08}, {"member": "Cl", "r²SCAN": -1.09}, {"member": "Ar", "r²SCAN": -1.31}, {"member": "Kr", "note": "Its own record lists a doubt.", "r²SCAN": -1.08}, {"member": "Xe", "note": "Its own record lists a doubt.", "r²SCAN": -0.62}], "agreement": {"margin": 0.1, "all methods": {"on_each_member's_sign": {"agree": 2, "disagree": 0}, "on_each_pair's_order": {"agree": 1, "disagree": 0}}, "PBEsol against r²SCAN": {"on_each_member's_sign": {"agree": 2, "disagree": 0}, "on_each_pair's_order": {"agree": 1, "disagree": 0}, "mean_difference": -0.01, "mean_absolute_difference_as_percent_of_the_mean_size": 1.1, "mean_absolute_difference_in_changes_between_members_as_percent_of_their_mean_size": 0.0}, "RPBE against r²SCAN": {"on_each_member's_sign": {"agree": 2, "disagree": 0}, "on_each_pair's_order": {"agree": 1, "disagree": 0}, "mean_difference": -0.015, "mean_absolute_difference_as_percent_of_the_mean_size": 1.6, "mean_absolute_difference_in_changes_between_members_as_percent_of_their_mean_size": 3.3}}}, {"quantity": "the greatest kinetic energy of any of the slab's atoms, in eV", "methods_and_checks": ["Each value is from one trajectory of a neutral atom into a slab at rest, by Born–Oppenheimer dynamics in VASP in the functional that is named. It hasn't been checked against measurements."], "members": [{"member": "H", "note": "Its own record lists a doubt.", "r²SCAN": 2.8}, {"member": "He", "note": "Its own record lists a doubt.", "r²SCAN": 6.99, "PBEsol": 7.0, "RPBE": 6.93}, {"member": "F", "r²SCAN": 11.2}, {"member": "Ne", "r²SCAN": 8.14, "PBEsol": 7.94, "RPBE": 7.88}, {"member": "Cl", "r²SCAN": 9.75}, {"member": "Ar", "r²SCAN": 7.42}, {"member": "Kr", "note": "Its own record lists a doubt.", "r²SCAN": 7.07}, {"member": "Xe", "note": "Its own record lists a doubt.", "r²SCAN": 5.99}], "agreement": {"margin": 0.2, "all methods": {"on_each_member's_sign": {"agree": 2, "disagree": 0}, "on_each_pair's_order": {"agree": 1, "disagree": 0}}, "PBEsol against r²SCAN": {"on_each_member's_sign": {"agree": 2, "disagree": 0}, "on_each_pair's_order": {"agree": 1, "disagree": 0}, "mean_difference": -0.095, "mean_absolute_difference_as_percent_of_the_mean_size": 1.4, "mean_absolute_difference_in_changes_between_members_as_percent_of_their_mean_size": 18.3}, "RPBE against r²SCAN": {"on_each_member's_sign": {"agree": 2, "disagree": 0}, "on_each_pair's_order": {"agree": 1, "disagree": 0}, "mean_difference": -0.16, "mean_absolute_difference_as_percent_of_the_mean_size": 2.1, "mean_absolute_difference_in_changes_between_members_as_percent_of_their_mean_size": 17.4}}}, {"quantity": "the potential energy at the step with the greatest force on the projectile, in eV", "methods_and_checks": ["Single points in VASP on structures from one r²SCAN trajectory for each member, counted from the slab at rest and the projectile far away. All the methods share those structures, and what an impact leaves is partly chance, so their agreement doesn't make a jump between members a trend. No such energy has been checked against a measurement."], "members": [{"member": "H", "note": "Its own record lists a doubt.", "r²SCAN": 24.22, "r²SCAN+rVV10": 24.2, "PBEsol": 23.97, "RPBE": 24.37}, {"member": "He", "note": "Its own record lists a doubt.", "r²SCAN": 21.72, "r²SCAN+rVV10": 21.7, "PBEsol": 21.71, "RPBE": 22.38}, {"member": "F", "r²SCAN": 14.93, "r²SCAN+rVV10": 14.86, "PBEsol": 14.4, "RPBE": 15.78}, {"member": "Ne", "r²SCAN": 15.31, "r²SCAN+rVV10": 15.22, "PBEsol": 15.11, "RPBE": 16.18}, {"member": "Cl", "r²SCAN": 13.07, "r²SCAN+rVV10": 12.93, "PBEsol": 12.18, "RPBE": 13.43}, {"member": "Ar", "r²SCAN": 12.99, "r²SCAN+rVV10": 12.84, "PBEsol": 12.35, "RPBE": 13.52}, {"member": "Kr", "note": "Its own record lists a doubt.", "r²SCAN": 10.26, "r²SCAN+rVV10": 10.09, "PBEsol": 9.62, "RPBE": 10.76}, {"member": "Xe", "note": "Its own record lists a doubt.", "r²SCAN": 8.97, "r²SCAN+rVV10": 8.74, "PBEsol": 8.23, "RPBE": 9.38}], "agreement": {"margin": 0.2, "all methods": {"on_each_member's_sign": {"agree": 8, "disagree": 0}, "on_each_pair's_order": {"agree": 27, "disagree": 0, "too_close_to_tell": 1}}, "r²SCAN+rVV10 against r²SCAN": {"on_each_member's_sign": {"agree": 8, "disagree": 0}, "on_each_pair's_order": {"agree": 27, "disagree": 0, "too_close_to_tell": 1}, "mean_difference": -0.111, "mean_absolute_difference_as_percent_of_the_mean_size": 0.7, "mean_absolute_difference_in_changes_between_members_as_percent_of_their_mean_size": 1.5}, "PBEsol against r²SCAN": {"on_each_member's_sign": {"agree": 8, "disagree": 0}, "on_each_pair's_order": {"agree": 27, "disagree": 0, "too_close_to_tell": 1}, "mean_difference": -0.488, "mean_absolute_difference_as_percent_of_the_mean_size": 3.2, "mean_absolute_difference_in_changes_between_members_as_percent_of_their_mean_size": 5.9}, "RPBE against r²SCAN": {"on_each_member's_sign": {"agree": 8, "disagree": 0}, "on_each_pair's_order": {"agree": 27, "disagree": 0, "too_close_to_tell": 1}, "mean_difference": 0.541, "mean_absolute_difference_as_percent_of_the_mean_size": 3.6, "mean_absolute_difference_in_changes_between_members_as_percent_of_their_mean_size": 4.8}}}, {"quantity": "the lasting energy of the relaxed slab and of all that left it, in eV", "methods_and_checks": ["Single points in VASP on structures from one r²SCAN trajectory for each member, counted from the slab at rest and the projectile far away. All the methods share those structures, and what an impact leaves is partly chance, so their agreement doesn't make a jump between members a trend. No such energy has been checked against a measurement. The periodic cells are small, which can change what leaves and the damage. Such cells were tested against much larger ones with Ar, on a learned potential. Where either cell lost an atom off its top, both lost as many in about 70%. The counts of broken bonds differed by 28% of their mean. Bonds are judged by distance."], "members": [{"member": "H", "note": "No bond is left broken or new. Its own record lists a doubt."}, {"member": "He", "note": "No bond is left broken or new. Its own record lists a doubt."}, {"member": "F", "note": "One k-point couples the damage to its periodic images, so each method's value includes +0.02 eV, by which a shifted 2×2 mesh changes r²SCAN's on the same structures.", "r²SCAN": 3.9, "r²SCAN+rVV10": 4.28, "PBEsol": 3.17, "RPBE": 2.53}, {"member": "Ne", "note": "One k-point couples the damage to its periodic images, so each method's value includes +0.12 eV, by which a shifted 2×2 mesh changes r²SCAN's on the same structures.", "r²SCAN": 3.37, "r²SCAN+rVV10": 3.39, "PBEsol": 3.15, "RPBE": 2.97}, {"member": "Cl", "note": "One k-point couples the damage to its periodic images, so each method's value includes +0.06 eV, by which a shifted 2×2 mesh changes r²SCAN's on the same structures.", "r²SCAN": 0.23, "r²SCAN+rVV10": 0.02, "PBEsol": -0.3, "RPBE": 0.82}, {"member": "Ar", "note": "One k-point couples the damage to its periodic images, so each method's value includes +0.01 eV, by which a shifted 2×2 mesh changes r²SCAN's on the same structures.", "r²SCAN": 2.05, "r²SCAN+rVV10": 2.35, "PBEsol": 1.91, "RPBE": 1.14}, {"member": "Kr", "note": "One k-point couples the damage to its periodic images, so each method's value includes +0.30 eV, by which a shifted 2×2 mesh changes r²SCAN's on the same structures. Its own record lists a doubt.", "r²SCAN": 4.34, "r²SCAN+rVV10": 4.31, "PBEsol": 3.49, "RPBE": 3.98}, {"member": "Xe", "note": "One k-point couples the damage to its periodic images, so each method's value includes +0.22 eV, by which a shifted 2×2 mesh changes r²SCAN's on the same structures. Its own record lists a doubt.", "r²SCAN": 5.46, "r²SCAN+rVV10": 5.36, "PBEsol": 4.65, "RPBE": 5.41}], "agreement": {"margin": 0.3, "all methods": {"on_each_member's_sign": {"agree": 5, "disagree": 0, "too_close_to_tell": 1}, "on_each_pair's_order": {"agree": 13, "disagree": 1, "too_close_to_tell": 1}}, "r²SCAN+rVV10 against r²SCAN": {"on_each_member's_sign": {"agree": 5, "disagree": 0, "too_close_to_tell": 1}, "on_each_pair's_order": {"agree": 14, "disagree": 0, "too_close_to_tell": 1}, "mean_difference": 0.06, "mean_absolute_difference_as_percent_of_the_mean_size": 5.4, "mean_absolute_difference_in_changes_between_members_as_percent_of_their_mean_size": 12.5}, "PBEsol against r²SCAN": {"on_each_member's_sign": {"agree": 5, "disagree": 0, "too_close_to_tell": 1}, "on_each_pair's_order": {"agree": 14, "disagree": 0, "too_close_to_tell": 1}, "mean_difference": -0.547, "mean_absolute_difference_as_percent_of_the_mean_size": 17.0, "mean_absolute_difference_in_changes_between_members_as_percent_of_their_mean_size": 16.5}, "RPBE against r²SCAN": {"on_each_member's_sign": {"agree": 5, "disagree": 0, "too_close_to_tell": 1}, "on_each_pair's_order": {"agree": 14, "disagree": 1}, "mean_difference": -0.417, "mean_absolute_difference_as_percent_of_the_mean_size": 19.0, "mean_absolute_difference_in_changes_between_members_as_percent_of_their_mean_size": 37.0}}}]}